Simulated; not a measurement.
{"formula": "FrYCuS3", "space_group": "Cmcm", "property": "Bader charges", "method": {"name": "r²SCAN+rVV10, with Bader's analysis of the density", "program": "our DFT code", "known_error": "In our tests on over 100 crystals, our DFT code's and VASP's mean charges of an element differed by 0.01 e in the median, and by about 0.3 e at most, in perchlorates, where our DFT code's match a calculation with all the electrons."}, "notes": ["Sites are numbered by element in the order of the structure's list, and are given only where an element's atoms differ by 0.05 e or more.", "A Bader charge is not an oxidation state: in a salt it's usually smaller, and in an alloy it also counts how the atoms share the space.", "Our own script averages the atoms' charges, and gives any maximum of the density on a bond between two like atoms of a non-metal or metalloid to those atoms.", "Electrons between the atoms, as in an electride, count as an atom's unless the density has a maximum there.", "The values leave out spin–orbit coupling.", "The remaining notes are on the crystal's structure and ground state.", "Nearly all the compounds of Fr from which the hull is built are copies of like elements' compounds, so a missing competing phase is likelier than usual.", "r²SCAN+rVV10 can give a metal moments that are too large, or that the real one lacks, and can choose the wrong order."], "caution": "The crystal's structure or ground state is in some doubt; see the notes after the results.", "structure": {"cell": {"a": 4.014, "b": 15.053, "c": 10.623}, "sites": [["Fr", "4c", 0, 0.2661, 0.25], ["Y", "4a", 0, 0, 0], ["Cu", "4c", 0, 0.5487, 0.25], ["S", "4c", 0, 0.9669, 0.25], ["S", "8f", 0, 0.3841, 0.5579]], "relaxed_in": "r²SCAN+rVV10", "starting_structure": "a guess, made by putting other elements into another crystal's structure, with its cell estimated from like compounds, by learned potentials and a fit to DFT's volumes"}, "values": {"mean_charges_e": {"Fr": 0.83, "Y": 2.02, "Cu": 0.62, "S": -1.15}, "charges_of_unlike_sites_e": {"S1": -1.1, "S2": -1.18}, "mean_basin_volumes_Å3": {"Fr": 39.9, "Y": 14.2, "Cu": 13.1, "S": 31.1}}, "ground_state": {"method": "r²SCAN+rVV10", "program": "our DFT code", "energy_above_hull_meV_per_atom": 27, "magnetic_order": "antiferromagnetic", "kind_of_order_is_decided_in_this_method": false}, "notes_on_the_results": {"notes": ["The remaining notes are on the crystal's structure and ground state.", "The magnetic order is undecided, since the lowest states are too close to rank with confidence."]}, "run_times": {"this_property": ["Our DFT code, r²SCAN+rVV10 single point with Bader charges (24 atoms, 144 k-points, spin-polarised): 4.2 min on 16 vCPUs (Intel Xeon)."]}}